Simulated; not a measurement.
{"series": "Reactions of Ti(CH3)2Cp2 in the gas: insertion at Ti–CH3", "what_changes": "the other molecule", "about": "These values are gathered from the members' own records, and the series may have further members that aren't given here. A pair of members is compared in the methods that have both. The methods disagree on it if two put it in opposite orders, each by more than any stated margin, and it's otherwise too close to tell if one is within that margin. Signs are counted likewise. A percentage is null where the mean size is within the margin. Agreement between methods doesn't show that they're right.", "quantities": [{"quantity": "the reaction's enthalpy at 298 K, in kJ/mol", "methods_and_checks": ["Single points in def2-TZVPD in PySCF, on ωB97X-D3(BJ) structures (or in a few cases ωB97X-V's) that the learned potential OrbMol-v2 proposed, with harmonic thermal terms. Each is one reaction of free molecules in the gas, which was listed by rule, and the pair may react faster in another way. Against measurements on small molecules, ωB97M-V missed three of our five marks. Its reaction enthalpies are off by 7 kJ/mol on average (8%) in 27 cases with no transition metal, which passed, and by 20 (24%) in 14 with one, which missed. Its 16 rates of abstraction are off threefold on average, which passed. Its 12 other rates are off twentyfold, and their changes between like cases by 106%, which missed. The worst are its only two of transition metals: Ti(NMe2)4 with NH3 is ten million times too slow, for no known reason, and Fe(CO)4 with H2, which changes spin, 20,000 times too fast. Its 20 activation energies are off by 7 kJ/mol (42%), which missed. In that order CCSD(T), which lacks that Ti case, is off by 6%, 16%, elevenfold, eightfold and 21%. Four more cases have no calculated rate. Nearly all the rates are of silanes and germanes, and none is of Mo, W, Ru, Rh or Ir, nor of an exchange between centres, a silylation, an addition to an oxo or a transfer of O."], "members": [{"member": "Ti(CH3)2Cp2 + SiCl2 → Ti(SiCl2CH3)(CH3)Cp2 (Cp is cyclopentadienyl, C5H5)", "note": "Its own record has doubts.", "ωB97M-V": -236.8, "PW6B95-D3(BJ)": -245.7, "PBE0-D3(BJ)": -258.2, "r²SCAN-D4": -242.5}, {"member": "Ti(CH3)2Cp2 + SiF2 → Ti(SiF2CH3)(CH3)Cp2 (Cp is cyclopentadienyl, C5H5)", "note": "Its own record has doubts.", "ωB97M-V": -213.5, "PW6B95-D3(BJ)": -224.9, "PBE0-D3(BJ)": -236.6, "r²SCAN-D4": -230.2}, {"member": "Ti(CH3)2Cp2 + SiH2 → Ti(SiH2CH3)(CH3)Cp2 (Cp is cyclopentadienyl, C5H5)", "note": "Its own record has doubts.", "ωB97M-V": -279.4, "PW6B95-D3(BJ)": -291.2, "PBE0-D3(BJ)": -302.8, "r²SCAN-D4": -293.9}], "agreement": {"margin": 4.0, "all methods": {"on_each_member's_sign": {"agree": 3, "disagree": 0}, "on_each_pair's_order": {"agree": 3, "disagree": 0}}, "PW6B95-D3(BJ) against ωB97M-V": {"on_each_member's_sign": {"agree": 3, "disagree": 0}, "on_each_pair's_order": {"agree": 3, "disagree": 0}, "mean_difference": -10.7, "mean_absolute_difference_as_percent_of_the_mean_size": 4.4, "mean_absolute_difference_in_changes_between_members_as_percent_of_their_mean_size": 4.4}, "PBE0-D3(BJ) against ωB97M-V": {"on_each_member's_sign": {"agree": 3, "disagree": 0}, "on_each_pair's_order": {"agree": 3, "disagree": 0}, "mean_difference": -22.6, "mean_absolute_difference_as_percent_of_the_mean_size": 9.3, "mean_absolute_difference_in_changes_between_members_as_percent_of_their_mean_size": 3.0}, "r²SCAN-D4 against ωB97M-V": {"on_each_member's_sign": {"agree": 3, "disagree": 0}, "on_each_pair's_order": {"agree": 3, "disagree": 0}, "mean_difference": -12.3, "mean_absolute_difference_as_percent_of_the_mean_size": 5.1, "mean_absolute_difference_in_changes_between_members_as_percent_of_their_mean_size": 16.7}}}, {"quantity": "the enthalpy of the fastest path's highest saddle over the free reactants at 298 K, in kJ/mol", "methods_and_checks": ["Single points in def2-TZVPD in PySCF, on ωB97X-D3(BJ) structures (or in a few cases ωB97X-V's) that the learned potential OrbMol-v2 proposed, with harmonic thermal terms. Each is one reaction of free molecules in the gas, which was listed by rule, and the pair may react faster in another way. Against measurements on small molecules, ωB97M-V missed three of our five marks. Its reaction enthalpies are off by 7 kJ/mol on average (8%) in 27 cases with no transition metal, which passed, and by 20 (24%) in 14 with one, which missed. Its 16 rates of abstraction are off threefold on average, which passed. Its 12 other rates are off twentyfold, and their changes between like cases by 106%, which missed. The worst are its only two of transition metals: Ti(NMe2)4 with NH3 is ten million times too slow, for no known reason, and Fe(CO)4 with H2, which changes spin, 20,000 times too fast. Its 20 activation energies are off by 7 kJ/mol (42%), which missed. In that order CCSD(T), which lacks that Ti case, is off by 6%, 16%, elevenfold, eightfold and 21%. Four more cases have no calculated rate. Nearly all the rates are of silanes and germanes, and none is of Mo, W, Ru, Rh or Ir, nor of an exchange between centres, a silylation, an addition to an oxo or a transfer of O."], "members": [{"member": "Ti(CH3)2Cp2 + SiCl2 → Ti(SiCl2CH3)(CH3)Cp2 (Cp is cyclopentadienyl, C5H5)", "note": "Its own record has doubts.", "ωB97M-V": -13.9, "PW6B95-D3(BJ)": -22.0, "PBE0-D3(BJ)": -19.4, "r²SCAN-D4": -12.2}, {"member": "Ti(CH3)2Cp2 + SiF2 → Ti(SiF2CH3)(CH3)Cp2 (Cp is cyclopentadienyl, C5H5)", "note": "Its own record has doubts.", "ωB97M-V": 13.6, "PW6B95-D3(BJ)": -11.9, "PBE0-D3(BJ)": -9.8, "r²SCAN-D4": -9.6}], "agreement": {"margin": 4.0, "all methods": {"on_each_member's_sign": {"agree": 1, "disagree": 1}, "on_each_pair's_order": {"agree": 0, "disagree": 0, "too_close_to_tell": 1}}, "PW6B95-D3(BJ) against ωB97M-V": {"on_each_member's_sign": {"agree": 1, "disagree": 1}, "on_each_pair's_order": {"agree": 1, "disagree": 0}, "mean_difference": -16.8, "mean_absolute_difference_as_percent_of_the_mean_size": 122.2, "mean_absolute_difference_in_changes_between_members_as_percent_of_their_mean_size": 63.3}, "PBE0-D3(BJ) against ωB97M-V": {"on_each_member's_sign": {"agree": 1, "disagree": 1}, "on_each_pair's_order": {"agree": 1, "disagree": 0}, "mean_difference": -14.4, "mean_absolute_difference_as_percent_of_the_mean_size": 105.1, "mean_absolute_difference_in_changes_between_members_as_percent_of_their_mean_size": 65.1}, "r²SCAN-D4 against ωB97M-V": {"on_each_member's_sign": {"agree": 1, "disagree": 1}, "on_each_pair's_order": {"agree": 0, "disagree": 0, "too_close_to_tell": 1}, "mean_difference": -10.8, "mean_absolute_difference_as_percent_of_the_mean_size": 90.5, "mean_absolute_difference_in_changes_between_members_as_percent_of_their_mean_size": 90.5}}}]}